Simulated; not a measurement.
{"series": "Adsorption of phenol on bare oxides", "what_changes": "the oxide", "about": "These values are gathered from the members' own records, and the series may have further members that aren't given here. A pair of members is compared in the methods that have both. The methods disagree on it if two put it in opposite orders, each by more than any stated margin, and it's otherwise too close to tell if one is within that margin. Signs are counted likewise. A percentage is null where the mean size is within the margin. Agreement between methods doesn't show that they're right.", "quantities": [{"quantity": "adsorption energy, in eV", "methods_and_checks": ["Plane-wave PAW DFT, with one adsorbate in a periodic slab's cell. A learned potential proposed the poses, r²SCAN+rVV10 relaxed the best, and the other functionals took its lowest structure, which they relaxed again on metals and left as it was elsewhere, so another form may be lower in them. Each value is for the lowest structure found in which the adsorbate stays whole, counted from the clean slab and the free adsorbate, and is negative for binding. A member that reacted in every start, or in effect in its lowest structure, is missing. Reactions weren't searched for and no barrier was calculated, so a member with no remark on a lower product may be only metastable too. Members can also differ in their cell, as each one's coverage shows, and unlike surfaces in their slab's thickness and in how fully they're ended."], "members": [{"member": "bare α-Al₂O₃(0001)", "note": "0.7 per nm²; O bonded to the surface's Al at 2.01 Å", "r²SCAN+rVV10": -1.79, "rev-vdW-DF2": -1.54, "RPBE-D3": -1.5, "HSE06-D3": -1.88, "ωB97M-V": -1.86}, {"member": "bare anatase TiO₂(101)", "note": "0.9 per nm²; O bonded to the surface's Ti at 2.39 Å, hydrogen-bonded", "r²SCAN+rVV10": -1.18, "rev-vdW-DF2": -0.98, "RPBE-D3": -1.0, "HSE06-D3": -1.23, "ωB97M-V": -1.23}, {"member": "bare monoclinic ZrO₂(-111)", "note": "0.8 per nm²; O bonded to the surface's Zr at 2.48 Å, hydrogen-bonded; the search also met a lower product of a reaction, at -2.22 eV in r²SCAN+rVV10", "r²SCAN+rVV10": -1.64, "rev-vdW-DF2": -1.39, "RPBE-D3": -1.33, "HSE06-D3": -1.72, "ωB97M-V": -1.73}], "agreement": {"margin": 0.05, "all methods": {"on_each_member's_sign": {"agree": 3, "disagree": 0}, "on_each_pair's_order": {"agree": 3, "disagree": 0}}, "rev-vdW-DF2 against r²SCAN+rVV10": {"on_each_member's_sign": {"agree": 3, "disagree": 0}, "on_each_pair's_order": {"agree": 3, "disagree": 0}, "mean_difference": 0.233, "mean_absolute_difference_as_percent_of_the_mean_size": 15.2, "mean_absolute_difference_in_changes_between_members_as_percent_of_their_mean_size": 8.2}, "RPBE-D3 against r²SCAN+rVV10": {"on_each_member's_sign": {"agree": 3, "disagree": 0}, "on_each_pair's_order": {"agree": 3, "disagree": 0}, "mean_difference": 0.26, "mean_absolute_difference_as_percent_of_the_mean_size": 16.9, "mean_absolute_difference_in_changes_between_members_as_percent_of_their_mean_size": 21.3}, "HSE06-D3 against r²SCAN+rVV10": {"on_each_member's_sign": {"agree": 3, "disagree": 0}, "on_each_pair's_order": {"agree": 3, "disagree": 0}, "mean_difference": -0.0733, "mean_absolute_difference_as_percent_of_the_mean_size": 4.8, "mean_absolute_difference_in_changes_between_members_as_percent_of_their_mean_size": 6.6}, "ωB97M-V against r²SCAN+rVV10": {"on_each_member's_sign": {"agree": 3, "disagree": 0}, "on_each_pair's_order": {"agree": 3, "disagree": 0}, "mean_difference": -0.07, "mean_absolute_difference_as_percent_of_the_mean_size": 4.6, "mean_absolute_difference_in_changes_between_members_as_percent_of_their_mean_size": 6.6}}}]}